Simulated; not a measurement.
{"subject": "Segregation of Ge to the Σ11 (113)[1-10] symmetric tilt boundary of Mo (bcc)", "series": ["Guests at the Σ11 (113)[1-10] symmetric tilt boundary of Mo (bcc), in which the guest changes", "Ge at the grain boundaries of Mo (bcc), in which the boundary changes", "Ge at the Σ11 (113)[1-10] symmetric tilt boundary of bcc metals, in which the host changes"], "method": "Plane-wave PAW r²SCAN, at a cutoff of 450 eV, with no spin–orbit coupling, zero-point energy or entropy. The periodic cell has 168 sites and one guest for every 0.99 nm² of the boundary, 10.0 Å from its images. Its size is fixed, and its second boundary, whose atoms are held, is 13.6 Å away. The learned potential PET-MAD proposed forms at the boundary from 31 starts. r²SCAN relaxed 7 of those forms, mostly the likeliest to be lowest. The perfect crystal, in a cell of 128 sites, was searched likewise. The starts had the guest both on sites and in holes, and an atom that it replaces goes to the perfect crystal. A guest beside a vacancy wasn't tried, and a large one may lie lower there. Relaxations ran to 0.015 eV/Å, looser than the program's default, on 4 k-points with a Gaussian smearing of 0.25 eV. Each energy is a single point on 22 k-points, at a smearing of 0.15 eV, with a search for lower electronic states, extrapolated to no smearing. In those the program solves a few k-points and interpolates to the rest, which isn't its default, and the search's trials take a coarser mesh. The other cells' meshes are about as dense. The other methods are such single points on r²SCAN's lowest structures, scaled to their own volume of Mo: PBEsol (300 eV, lengths × 0.9932) and RPBE (300 eV, lengths × 1.008). Neighbours are an element's atoms up to 1.25 times as far as its nearest. A segregation energy is a form's energy less that of the guest's lowest form in the perfect crystal, so a negative one means that the boundary binds it. Whether the guest would dissolve or precipitate isn't tested.", "known_errors": "In our tests on 14 cases in metals, twice the area moved the lowest segregation energy by 0.04 eV on average (6% of the mean size, and at most 0.20 eV), and the change in the work of separation by 0.05 eV on average (5% of the mean size, and at most 0.39 eV). Harder searches on other potentials found a form over 0.05 eV lower, in the bulk or at the boundary, in none of 40 random cases, and on the faces in 1 of 40.", "lab_check": "This sort missed its lab check, of segregation energies in metals. Differences between guests' enthalpies in one metal were off by 0.43 eV, or 139% of their measured size. The median of three of our higher-energy boundaries stood for a polycrystal. Ours is the lowest site's energy at 0 K, while a measurement is made hot, and averages over many sites.", "clean_boundary": {"method": "r²SCAN", "crystal": "bcc", "sigma": 11, "disorientation_deg": 50.48, "energy_J_m2": 2.032, "excess_volume_A": 0.28, "work_of_separation_J_m2": 4.6, "roomiest_hole_radius_A": 2.22, "roomiest_hole_radius_in_the_bulk_A": 1.76, "repeat_in_coincidence_cells": 1, "found_by": "A search of 5,109 trials on interatomic potentials, ranked by the learned PET-MAD, varied the grains' slide, the boundary's number of atoms and its repeat, at the crystal's composition. r²SCAN relaxed the lowest candidates, and this is the lowest of those that ended soundly, or the simplest that ties with it."}, "in_the_perfect_crystal": [{"form": "in place of Mo", "r²SCAN": {"site_without_the_guest": {"neighbours": "14 Mo at a mean 2.91 Å", "Voronoi_volume_A3": 15.6}, "guest_to_neighbours_A": {"Mo": [2.75, 2.75, 2.75, 2.75, 2.76, 2.76, 2.76, 2.76, 3.12, 3.12, 3.12, 3.12, 3.12, 3.12]}, "guest_Voronoi_volume_A3": 15.9, "largest_move_of_the_host_A": 0.03, "guest_Bader_charge_e": -0.57}}], "at_the_boundary": [{"form": "in place of Mo, 0.2 Å from the plane (the tightest site)", "such_places_per_nm2": 3.04, "r²SCAN": {"site_without_the_guest": {"neighbours": "11 Mo at a mean 2.77 Å", "Voronoi_volume_A3": 15.1}, "guest_to_neighbours_A": {"Mo": [2.52, 2.55, 2.65, 2.65, 2.66, 2.66, 2.69, 2.86, 2.89, 2.96, 2.96]}, "guest_Voronoi_volume_A3": 14.6, "largest_move_of_the_host_A": 0.14, "guest_Bader_charge_e": -0.73, "segregation_energy_eV": -1.18}}, {"form": "in place of Mo, 1.5 Å from the plane", "such_places_per_nm2": 3.04, "r²SCAN": {"site_without_the_guest": {"neighbours": "11 Mo at a mean 2.80 Å", "Voronoi_volume_A3": 15.4}, "guest_to_neighbours_A": {"Mo": [2.56, 2.59, 2.67, 2.67, 2.67, 2.67, 2.81, 2.89, 2.93, 3.07, 3.07]}, "guest_Voronoi_volume_A3": 15.3, "largest_move_of_the_host_A": 0.11, "guest_Bader_charge_e": -0.62, "segregation_energy_eV": -0.62}}, {"form": "in place of Mo, 1.1 Å from the plane", "such_places_per_nm2": 3.04, "r²SCAN": {"site_without_the_guest": {"neighbours": "11 Mo at a mean 2.83 Å", "Voronoi_volume_A3": 15.8}, "guest_to_neighbours_A": {"Mo": [2.56, 2.58, 2.67, 2.67, 2.67, 2.67, 2.85, 2.9, 3.07, 3.07, 3.09]}, "guest_Voronoi_volume_A3": 15.7, "largest_move_of_the_host_A": 0.11, "guest_Bader_charge_e": -0.6, "segregation_energy_eV": -0.58}}, {"form": "in place of Mo, 2.0 Å from the plane", "such_places_per_nm2": 3.04, "r²SCAN": {"site_without_the_guest": {"neighbours": "8 Mo at a mean 2.75 Å", "Voronoi_volume_A3": 16.6}, "guest_to_neighbours_A": {"Mo": [2.5, 2.58, 2.69, 2.75, 2.75, 2.86, 2.98, 2.98, 3.09]}, "guest_Voronoi_volume_A3": 17.0, "largest_move_of_the_host_A": 0.14, "guest_Bader_charge_e": -0.6, "segregation_energy_eV": -0.48}}, {"form": "in place of Mo, 2.3 Å from the plane", "such_places_per_nm2": 3.04, "r²SCAN": {"site_without_the_guest": {"neighbours": "11 Mo at a mean 2.85 Å", "Voronoi_volume_A3": 16.0}, "guest_to_neighbours_A": {"Mo": [2.51, 2.59, 2.69, 2.74, 2.75, 2.86, 2.99, 2.99, 3.09]}, "guest_Voronoi_volume_A3": 17.0, "largest_move_of_the_host_A": 0.56, "guest_Bader_charge_e": -0.59, "segregation_energy_eV": -0.43}}, {"form": "interstitial, 0.2 Å from the plane", "such_places_per_nm2": 6.07, "r²SCAN": {"nearest_site_of_the_clean_cell_A": 1.67, "guest_to_neighbours_A": {"Mo": [2.45, 2.46, 2.5, 2.52, 2.56, 2.57, 2.78, 2.84]}, "guest_Voronoi_volume_A3": 14.7, "largest_move_of_the_host_A": 0.89, "guest_Bader_charge_e": -0.77, "segregation_energy_eV": -0.15}}, {"form": "in place of Mo, 0.2 Å from the plane (the roomiest site)", "such_places_per_nm2": 3.04, "r²SCAN": {"site_without_the_guest": {"neighbours": "10 Mo at a mean 3.01 Å", "Voronoi_volume_A3": 19.8}, "guest_off_that_site_A": 0.62, "guest_to_neighbours_A": {"Mo": [2.72, 2.84, 2.91, 2.96, 2.96, 2.98, 2.98, 3.11, 3.12, 3.14]}, "guest_Voronoi_volume_A3": 20.0, "largest_move_of_the_host_A": 0.07, "guest_Bader_charge_e": -0.39, "segregation_energy_eV": -0.04}}], "lowest_form": {"segregation_energy_eV": {"r²SCAN": -1.18, "PBEsol": -1.03, "RPBE": -1.02}, "agreement": "The methods agree on the sign. In r²SCAN, PBEsol and RPBE the boundary binds the guest. They span 0.16 eV, or 14% of the largest."}, "cohesion": {"method": "The cell is parted at the weakest cut that was found for the clean boundary (others may be as weak) by 13 Å of vacuum, with a dipole correction, and relaxed. The change in the work of separation is the guest's energy on the faces less that in its lowest form at the boundary (Rice and Wang's measure), so a positive one strengthens it and a negative one embrittles it. This is ideal brittle parting, with no plasticity, and it matters only as far as the guest gathers there. r²SCAN relaxed 3 of the potential's forms on the faces. Some places that would also draw an added Mo atom out of the perfect crystal aren't counted for an added guest.", "lab_check": "This sort passed its lab check, of the sign of a guest's effect on cohesion in metals. Most of those measurements are loose, and the size of the change is unchecked.", "with_the_guest_in_its_lowest_form_on_or_just_under_either_face": {"form": "in place of Mo, in the outermost plane of a face", "r²SCAN": {"site_without_the_guest": {"neighbours": "5 Mo at a mean 2.65 Å"}, "guest_to_neighbours_A": {"Mo": [2.6, 2.64, 2.64, 2.67, 2.9, 3.14, 3.14]}, "largest_move_of_the_host_A": 0.1, "guest_Bader_charge_e": -0.65, "change_in_work_function_eV": 0.07, "segregation_energy_eV": -2.24}, "change_in_work_of_separation_eV_per_guest": {"r²SCAN": -1.06, "PBEsol": -1.06, "RPBE": -1.06}, "at_this_coverage": {"r²SCAN": {"J_m2": -0.17, "percent_of_the_clean_work": -3.7}}, "agreement": "The methods agree on the sign. In r²SCAN, PBEsol and RPBE it lowers the work of separation of the boundary. They span 0.00 eV, or 0% of the largest."}, "with_the_guest_left_where_that_cut_finds_it": "the same form"}, "structure": {"about": "The lowest form at the boundary, relaxed in r²SCAN, in Å, from the guest outwards. The boundary is normal to z.", "cell": [[6.684, 7.389, 0.0], [-6.684, 7.389, 0.0], [0.0, 0.0, 27.151]], "atoms": "Ge 0.00 0.00 0.00; Mo 0.00 -1.38 -2.11; Mo 0.00 -1.48 2.07; Mo -2.24 0.61 1.30; Mo 2.24 0.61 1.30; Mo 2.23 0.67 -1.28; Mo -2.23 0.68 -1.28; Mo 0.00 2.69 0.03; Mo 0.00 1.30 2.55; Mo 0.00 1.41 -2.52; Mo -2.12 -2.05 0.28; Mo 2.12 -2.05 0.29; Mo 2.22 -0.66 -3.48; Mo -2.22 -0.66 -3.48; Mo 2.23 -0.76 3.49; Mo -2.23 -0.76 3.49; Mo 0.00 -3.96 -1.44; Mo -2.24 3.34 1.49; Mo 2.24 3.34 1.49; Mo 2.23 3.44 -1.42; Mo -2.23 3.44 -1.42; Mo 0.00 -4.08 1.50; Mo 4.46 -0.11 -0.01; Mo -4.46 -0.11 -0.01; Mo 0.00 0.05 -4.89; Mo 0.00 -0.06 4.90; Mo 2.23 -3.31 -2.85; Mo -2.23 -3.31 -2.85; Mo 0.00 3.96 2.92; Mo 0.00 4.07 -2.85; Mo -2.23 1.99 3.97; Mo 2.23 1.99 3.97; Mo 2.23 2.10 -3.92; Mo -2.23 2.10 -3.92; Mo 2.23 -3.43 2.92; Mo -2.23 -3.43 2.92; Mo 0.00 -2.66 -4.38; Mo 4.47 -1.38 -2.14; Mo -4.47 -1.38 -2.14; Mo 4.45 -1.48 2.11; Mo -4.45 -1.48 2.11; Mo 0.00 -2.77 4.41; Mo 2.23 -4.72 0.03; Mo -2.23 -4.72 0.03; Mo 0.00 5.29 0.23; Mo 4.45 1.32 2.59; Mo -4.45 1.32 2.59; Mo -4.45 1.43 -2.56; Mo 4.45 1.43 -2.56; Mo 0.00 2.62 5.36; Mo 0.00 2.72 -5.33; Mo 2.22 -1.99 -5.80; Mo -2.23 -1.99 -5.80; Mo 2.22 -2.10 5.82; Mo -2.23 -2.10 5.83; Mo 0.00 -5.28 -3.94; Mo 4.45 0.06 -4.89; Mo -4.45 0.06 -4.89; Mo 4.45 -0.06 4.90; Mo -4.45 -0.06 4.90; Mo 2.23 0.71 -6.29; Mo -2.23 0.71 -6.29; Mo 0.00 -5.40 3.99; Mo 2.22 0.60 6.31; Mo -2.23 0.60 6.31; Mo 2.23 4.62 4.40; Mo -2.23 4.62 4.40; Mo 2.23 4.73 -4.38; Mo 0.00 -6.70 -1.28; Mo -2.23 4.73 -4.38; Mo 0.00 -6.76 1.30; Mo 0.00 -1.31 -7.25; Mo 0.00 -1.42 7.27; Mo -2.23 -4.66 -5.35; Mo 2.23 -4.66 -5.35; Mo 0.00 6.63 3.48; Mo -2.23 -4.76 5.38; Mo 2.22 -4.76 5.38; Mo 0.00 6.74 -3.49; Mo 0.00 -4.00 -6.77; Mo 0.00 1.39 -7.74; Mo 0.00 1.28 7.76; Mo 0.00 5.29 5.83; Mo 2.22 3.29 6.80; Mo -2.23 3.29 6.80; Mo 2.22 3.39 -6.77; Mo -2.23 3.39 -6.77; Mo 0.00 5.40 -5.81; Mo 0.00 -4.10 6.81; Mo 4.46 -1.31 -7.25; Mo -4.46 -1.31 -7.26; Mo 4.45 -1.42 7.28; Mo -4.46 -1.42 7.28; Mo 2.23 -0.65 -8.66; Mo -2.23 -0.65 -8.66; Mo 2.23 -0.77 8.68; Mo -2.23 -0.77 8.68; Mo 4.45 1.39 -7.74; Mo -4.46 1.39 -7.74; Mo 4.45 1.28 7.76; Mo -4.46 1.28 7.76; Mo 0.00 3.95 8.22; Mo 2.23 -3.34 -8.19; Mo -2.23 -3.34 -8.19; Mo 0.00 4.05 -8.19; Mo 0.00 -6.68 -6.29; Mo 2.23 -3.44 8.22; Mo -2.23 -3.44 8.22; Mo 0.00 -6.79 6.32; Mo 2.23 2.05 -9.17; Mo -2.23 2.05 -9.17; Mo 2.23 1.95 9.19; Mo -2.23 1.95 9.19; Mo 0.00 -2.70 -9.60; Mo 0.00 -2.81 9.64; Mo 0.00 -0.06 10.08; Mo 0.00 0.05 -10.08; Mo 0.00 -5.34 -9.17; Mo 0.00 -5.44 9.19; Mo 2.22 4.58 9.64; Mo -2.23 4.58 9.64; Mo 2.22 4.69 -9.59; Mo -2.23 4.69 -9.59; Mo 0.00 6.62 8.68; Mo 0.00 6.74 -8.67; Mo 0.00 2.72 -10.65; Mo 4.45 -0.06 10.08; Mo 4.45 0.05 -10.09; Mo -4.46 -0.06 10.08; Mo -4.46 0.05 -10.09; Mo 0.00 2.61 10.72; Mo 2.22 -2.03 -10.99; Mo -2.23 -2.03 -10.99; Mo 2.23 -2.13 11.02; Mo -2.23 -2.13 11.02; Mo 2.23 0.68 11.43; Mo -2.23 0.68 11.43; Mo 2.23 0.77 -11.46; Mo -2.23 0.77 -11.46; Mo 2.23 -4.67 -10.65; Mo -2.23 -4.67 -10.65; Mo 2.23 -4.78 10.72; Mo -2.23 -4.78 10.72; Mo 0.00 5.26 11.02; Mo 0.00 5.36 -10.99; Mo 0.00 -1.32 -12.28; Mo 0.00 -1.39 12.29; Mo 2.23 3.35 -12.08; Mo -2.23 3.35 -12.08; Mo 0.00 -4.04 -12.08; Mo 2.23 3.26 12.15; Mo -2.23 3.26 12.15; Mo 0.00 -4.13 12.15; Mo 4.45 -1.32 -12.28; Mo -4.46 -1.32 -12.28; Mo 4.45 -1.39 12.29; Mo -4.46 -1.39 12.29; Mo 0.00 -6.62 -11.46; Mo 0.00 -6.71 11.43; Mo 0.00 1.39 -13.33; Mo 2.23 -0.58 13.56; Mo -2.23 -0.58 13.56; Mo 4.45 1.39 -13.33; Mo 0.00 4.03 -13.54; Mo -4.46 1.39 -13.33; Mo 2.23 -3.36 -13.54; Mo -2.23 -3.36 -13.54; Mo 0.00 6.81 13.56"}, "run_times": ["relaxations with the learned potential PET-MAD, which propose the guest's sites, 3 runs (128 to 168 atoms): 70 to 198 s each on 16 vCPUs (AMD EPYC, Intel Xeon).", "r²SCAN relaxation, 4 runs (128 to 129 atoms): 168 to 1,458 s each on 8 vCPUs (AMD EPYC, Intel Xeon).", "r²SCAN single point, with a search for lower electronic states, in the DFT code, 10 runs (128 to 169 atoms): 340 to 2,981 s each on 16 vCPUs (AMD EPYC, Intel Xeon, Intel Xeon Platinum 8488C).", "PBEsol stresses of the perfect crystal, for its lattice, in the DFT code (1 atoms): 5 s on 16 vCPUs (AMD EPYC).", "PBEsol single point, with a search for lower electronic states, in the DFT code, 3 runs (128 to 168 atoms): 22 to 31 s each on one H100.", "PBEsol single point, with a search for lower electronic states, in the DFT code (128 atoms): 144 s on 16 vCPUs (AMD EPYC).", "RPBE stresses of the perfect crystal, for its lattice, in the DFT code (1 atoms): 4 s on 16 vCPUs (AMD EPYC).", "RPBE single point, with a search for lower electronic states, in the DFT code, 2 runs (128 atoms): 100 to 253 s each on 16 vCPUs (AMD EPYC).", "r²SCAN relaxation, 11 runs (168 to 169 atoms): 345 to 1,926 s each on 16 vCPUs (AMD EPYC, AMD EPYC 9755, Intel Xeon, Intel Xeon 6975P-C).", "PBEsol single point, with a search for lower electronic states, in the DFT code, 2 runs (168 atoms): 22 to 42 s each on one H200.", "RPBE single point, with a search for lower electronic states, in the DFT code, 2 runs (168 atoms): 24 to 36 s each on one H100.", "RPBE single point, with a search for lower electronic states, in the DFT code, 2 runs (168 atoms): 23 to 32 s each on one H200.", "r²SCAN relaxation (168 atoms): 22 s on one H200.", "r²SCAN relaxation, 4 runs (168 to 169 atoms): 22 to 31 s each on one H100.", "r²SCAN single point, with a search for lower electronic states, in the DFT code (168 atoms): 97 s on one H200.", "r²SCAN single point, with a search for lower electronic states, in the DFT code (168 atoms): 160 s on one H100."]}